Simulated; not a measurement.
{"formula": "SrScO(BO3)", "space_group": "Pnma", "property": "Bader charges", "method": {"name": "r²SCAN, with Bader's analysis of the density", "program": "our DFT code", "known_error": "In our tests on over 100 crystals, our DFT code's and VASP's mean charges of an element differed by 0.01 e in the median, and by about 0.3 e at most, in perchlorates, where our DFT code's match a calculation with all the electrons."}, "notes": ["Sites are numbered by element in the order of the structure's list, and are given only where an element's atoms differ by 0.05 e or more.", "A Bader charge is not an oxidation state: in a salt it's usually smaller, and in an alloy it also counts how the atoms share the space.", "Our own script averages the atoms' charges, and gives any maximum of the density on a bond between two like atoms of a non-metal or metalloid to those atoms.", "The remaining notes are on the crystal's structure and ground state.", "The gap in r²SCAN is typically 20 to 30% too narrow, by our tests."], "structure": {"cell": {"a": 10.746, "b": 3.389, "c": 9.623}, "sites": [["Sr", "4c", 0.0913, 0.25, 0.1544], ["Sc", "4c", 0.11, 0.25, 0.5596], ["B", "4c", 0.1954, 0.25, 0.8595], ["O", "4c", -0.007, 0.25, 0.3878], ["O", "4c", 0.0704, 0.25, 0.8845], ["O", "4c", 0.2435, 0.25, 0.7264], ["O", "4c", 0.2759, 0.25, 0.9734]], "relaxed_in": "r²SCAN", "starting_structure": "a guess, made by putting other elements into a known structure and scaling its cell"}, "values": {"mean_charges_e": {"Sr": 1.64, "Sc": 2.12, "B": 2.41, "O": -1.54}, "charges_of_unlike_sites_e": {"O1": -1.38, "O2": -1.61, "O3": -1.59, "O4": -1.59}, "mean_basin_volumes_Å3": {"Sr": 16.1, "Sc": 8.7, "B": 1.6, "O": 15.3}}, "ground_state": {"method": "r²SCAN", "program": "our DFT code", "energy_above_hull_meV_per_atom": 31, "magnetic_order": "none"}, "run_times": {"this_property": ["Our DFT code, r²SCAN single point with Bader charges (28 atoms, 108 k-points): 18 s on 16 vCPUs (AMD EPYC)."]}}